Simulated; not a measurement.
{"property": "the segregation of a surface solute to a step, and its effect on the step's energy", "crystal": "fcc Cu", "terrace": "(111)", "step": "the A step (close-packed, with a square microfacet)", "guest": "Sn", "series": ["Solutes at the A step (close-packed, with a square microfacet) on Cu(111), by the guest", "Sn as a solute at steps, by the surface and its step"], "method": "Plane-wave PAW DFT in VASP 6.6.1, in r²SCAN+rVV10, PBEsol and RPBE, with the datasets Cu and Sn_d (made for PBE), a cutoff of 400 eV and 0.3 eV of first-order Methfessel–Paxton smearing, from which the energies are extrapolated to none. In rVV10, b is 11.95. PBEsol relaxed the atoms, keeping their symmetry, until no force passed 0.020 eV/Å, with rough real-space projectors and 8 k-points in the whole zone. Each method's energy is a single point on that structure, stretched to the method's own bulk lattice, on 40 k-points in PBEsol and as dense a mesh in the others. The runs have no spin. There is no spin–orbit, zero-point or thermal term. No reconstruction was tried, though some real faces and edges have one. The slab is a (557) vicinal face of 84 atoms, about 5 layers thick with its lowest 42 atoms held, whose terraces are 12.4 Å wide. It has one guest in each 7.6 Å along the steps. The k-mesh is about 1.4 times as dense each way as our usual one. All sites share that cell and k-mesh, and the single points have a dipole correction.", "definitions": "The guest took the place of one Cu atom in the top layer: in the terrace's middle, in the step's edge, or in its foot, which is the lower terrace's first bare row. It was also added against the step, where the next row would begin, and in each sort of hollow in the terrace's middle. Those slabs have one more Cu atom, which is counted at the bulk metal's energy, as if it came from a kink. Deeper sites, kinks and pairs of guests weren't tried, and any of them may lie lower. The binding is the lowest energy in the terrace's middle less the lowest at the step, so a positive one means that the guest gathers at steps. The ratio of occupancies is the Boltzmann factor of that alone, for dilute guests in equilibrium. The change in the step's energy is for moving one guest from the terraces to each 7.6 Å of step. Distances are PBEsol's, with the edge and the terrace's plane taken at the unrelaxed sites, and neighbours' coordinates are along the step, across it towards the lower terrace, and up from the terrace. A change in the work function is from the clean slab's, is converged only to about 0.04 eV, and is left out where a run's density hadn't settled enough for that.", "known_errors": "This method missed our check against 30 observations of whether a guest gathers at steps, which asked it to beat always guessing steps. The sign of r²SCAN+rVV10's binding was right in 27 of the 29 that it was run on, and PBEsol's and RPBE's in 28 of 30, exactly as many as by that guess. Every wrong sign was that of a binding within about 0.06 eV of zero, and r²SCAN+rVV10's for Fe in Pt compared unlike magnetic states. The test is weak: only two of the observed guests stay on terraces, several were seen as rows and not as single atoms, and it doesn't test the binding's size. Those counts are for our usual k-mesh. On a denser one, r²SCAN+rVV10's binding of S on Cu(100) goes from just under zero to 0.02 eV, which makes that sign wrong too. The cell's size is the largest numerical error that we found. In PBEsol tests of guests on Cu, Mo and Ru, terraces about 1.5 times as wide moved the binding by 0.01 to 0.12 eV, which is 5 to 40% of those over 0.1 eV. From five to seven layers, that of Cu in Mo ranged from 0.30 to 0.35 eV. From five to eight, that of In in Cu fell from 0.13 to 0.09 eV, though on a denser k-mesh only from 0.11 to 0.10. Denser meshes moved four guests' bindings by at most 0.02 eV (17%), but that of S on a thinner slab of Cu(100) from 0.03 to 0.06 eV. For 40 guests on Cu and Ag that we chose for their sensitivity to the mesh, one 1.4 times as dense each way as our usual one moved the bindings by a median of 0.03 eV and by at most 0.05 eV, and those over 0.1 eV by 4 to 30%. On Al, a mesh 1.7 times as dense each way as our usual one moved them by up to 0.05 eV, which took that of Ag from 0.25 to 0.20 eV (20%). Relaxing in each method moved those of In and O on Cu, which have no spin, by under 0.01 eV (5%). In r²SCAN+rVV10 it lowered that of Mo in Cu, whose moment differs between methods, by 0.03 eV (19%). Randomly moved starts found no lower site in four cases.", "binding_to_the_step_eV": {"r²SCAN+rVV10": 0.17, "PBEsol": 0.16, "RPBE": 0.13}, "agreement": "The methods agree on its sign, and their range is 27% of their mean.", "energies_relative_to_that_in_the_terrace_eV": {"in the edge": {"r²SCAN+rVV10": -0.17, "PBEsol": -0.16, "RPBE": -0.13}, "in the foot": {"r²SCAN+rVV10": 0.4, "PBEsol": 0.34, "RPBE": 0.32}, "added against the step": {"r²SCAN+rVV10": 0.07, "PBEsol": 0.09, "RPBE": 0.08}, "added on the terrace": {"r²SCAN+rVV10": 0.81, "PBEsol": 0.84, "RPBE": 0.65}}, "lowest_at_the_step": {"r²SCAN+rVV10": "in the edge", "PBEsol": "in the edge", "RPBE": "in the edge"}, "check_of_the_k_mesh": "On the relaxations' mesh, which is about 2.1 times as coarse each way, PBEsol's binding changes by -87 meV (55%), and its energies relative to the terrace by up to 87 meV.", "log10_of_the_ratio_of_the_best_step_site's_occupancy_to_the_best_terrace_site's": {"25 °C": {"r²SCAN+rVV10": 2.8, "PBEsol": 2.7, "RPBE": 2.1}, "200 °C": {"r²SCAN+rVV10": 1.8, "PBEsol": 1.7, "RPBE": 1.3}, "400 °C": {"r²SCAN+rVV10": 1.2, "PBEsol": 1.2, "RPBE": 0.9}}, "change_in_the_step's_energy_at_this_coverage_meV_per_ang": {"r²SCAN+rVV10": -22, "PBEsol": -21, "RPBE": -16}, "clean_step_energy_from_thicker_slabs_meV_per_ang": {"r²SCAN+rVV10": 132, "PBEsol": 125, "RPBE": 91}, "sites": [{"site": 1, "place": "in the terrace", "nearest_atoms": "6 Cu of the terrace at 2.62 Å and 3 Cu beneath the surface at 2.96 to 2.97 Å", "above_the_terrace's_plane_ang": 0.52, "energy_relative_to_that_in_the_terrace_eV": {"r²SCAN+rVV10": 0.0, "PBEsol": 0.0, "RPBE": 0.0}, "neighbours_from_the_guest_ang": ["Cu -1.28 -2.22 -0.54", "Cu 1.28 -2.22 -0.54", "Cu 2.56 0.00 -0.55", "Cu -2.56 0.00 -0.55", "Cu -1.29 2.22 -0.56", "Cu 1.29 2.22 -0.56", "Cu 0.00 1.44 -2.59", "Cu -1.25 -0.73 -2.59", "Cu 1.25 -0.73 -2.59"]}, {"site": 2, "place": "in the edge", "nearest_atoms": "2 Cu of the edge at 2.60 Å, 1 Cu of the foot at 2.69 Å, 2 Cu of the terrace at 2.70 Å and 2 Cu beneath the surface at 2.80 Å", "beyond_the_edge_ang": 0.11, "above_the_edge_ang": 0.25, "energy_relative_to_that_in_the_terrace_eV": {"r²SCAN+rVV10": -0.17, "PBEsol": -0.16, "RPBE": -0.13}, "neighbours_from_the_guest_ang": ["Cu 2.56 -0.23 -0.37", "Cu -2.56 -0.23 -0.37", "Cu 0.00 1.41 -2.29", "Cu 1.27 -2.37 -0.30", "Cu -1.27 -2.37 -0.30", "Cu 1.25 -0.81 -2.37", "Cu -1.25 -0.81 -2.37"]}, {"site": 3, "place": "in the foot", "nearest_atoms": "1 Cu of the edge at 2.52 Å, 2 Cu of the terrace at 2.56 Å, 2 Cu of the foot at 2.62 Å and 5 Cu beneath the surface at 2.75 to 3.00 Å", "beyond_the_edge_ang": 1.64, "above_the_edge_ang": -1.53, "energy_relative_to_that_in_the_terrace_eV": {"r²SCAN+rVV10": 0.4, "PBEsol": 0.34, "RPBE": 0.32}, "neighbours_from_the_guest_ang": ["Cu 0.00 -1.95 1.59", "Cu 1.31 2.12 -0.57", "Cu -1.31 2.12 -0.57", "Cu 2.57 -0.12 -0.50", "Cu -2.57 -0.12 -0.50", "Cu 1.26 -2.37 -0.57", "Cu -1.26 -2.37 -0.57", "Cu 0.00 1.28 -2.60", "Cu 1.25 -0.90 -2.58", "Cu -1.25 -0.90 -2.58"]}, {"site": 4, "place": "added against the step", "nearest_atoms": "1 Cu of the terrace at 2.62 Å, 2 Cu of the edge at 2.66 Å and 2 Cu of the foot at 2.67 Å", "beyond_the_edge_ang": 2.23, "above_the_edge_ang": 0.13, "energy_relative_to_that_in_the_terrace_eV": {"r²SCAN+rVV10": 0.07, "PBEsol": 0.09, "RPBE": 0.08}, "neighbours_from_the_guest_ang": ["Cu 0.00 1.46 -2.17", "Cu 1.27 -2.32 -0.21", "Cu -1.27 -2.32 -0.21", "Cu 1.31 -0.74 -2.21", "Cu -1.31 -0.74 -2.21"]}, {"site": 5, "place": "added on the terrace, in an fcc hollow", "nearest_atoms": "3 Cu of the terrace at 2.57 to 2.58 Å", "above_the_terrace's_plane_ang": 2.03, "energy_relative_to_that_in_the_terrace_eV": {"r²SCAN+rVV10": 0.81, "PBEsol": 0.84, "RPBE": 0.65}, "neighbours_from_the_guest_ang": ["Cu -1.31 -0.72 -2.09", "Cu 1.31 -0.72 -2.09", "Cu 0.00 1.51 -2.09"]}, {"site": 6, "place": "added on the terrace, in an hcp hollow", "nearest_atoms": "3 Cu of the terrace at 2.56 to 2.58 Å", "above_the_terrace's_plane_ang": 2.03, "energy_above_this_place's_lowest_in_the_relaxations_eV": {"PBEsol": 0.0}}], "clean_slab_in_PBEsol": {"work_function_eV": 4.78, "atom_of_the_terrace": {"neighbours_within_3.0_ang": 9, "filled_d_states'_centre_relative_to_the_Fermi_level_eV": -2.59}, "atom_of_the_foot": {"neighbours_within_3.0_ang": 10, "filled_d_states'_centre_relative_to_the_Fermi_level_eV": -2.65}, "atom_of_the_edge": {"neighbours_within_3.0_ang": 7, "filled_d_states'_centre_relative_to_the_Fermi_level_eV": -2.41}}, "bulk_lattices_ang": {"r²SCAN+rVV10": {"a": 3.571}, "PBEsol": {"a": 3.57}, "RPBE": {"a": 3.677}}, "doubts": ["Some of these results are doubtful; see the notes after them."], "notes_on_the_results": {"doubts": ["The binding is unusually sensitive to the k-mesh."]}, "run_times": ["r²SCAN+rVV10 fit of a bulk lattice, in VASP (1 atoms): 269 s on 16 vCPUs (AMD EPYC).", "PBEsol fit of a bulk lattice, in VASP (1 atoms): 50 s on 16 vCPUs (AMD EPYC).", "RPBE fit of a bulk lattice, in VASP (1 atoms): 55 s on 16 vCPUs (AMD EPYC).", "PBEsol relaxation of a slab, in VASP (28 atoms): 550 s on 16 vCPUs (AMD EPYC).", "PBEsol relaxation of a slab, in VASP, 6 runs (84 to 85 atoms): 831 to 1,778 s each on 32 vCPUs (AMD EPYC).", "PBEsol single point of a slab, in VASP, 7 runs (84 to 85 atoms): 990 to 3,162 s each on 32 vCPUs (AMD EPYC, Intel Xeon).", "r²SCAN+rVV10 single point of a slab, in VASP, 5 runs (84 to 85 atoms): 1,886 to 4,784 s each on 32 vCPUs (AMD EPYC, Intel Xeon).", "RPBE single point of a slab, in VASP, 5 runs (84 to 85 atoms): 1,267 to 3,098 s each on 32 vCPUs (AMD EPYC, Intel Xeon)."]}